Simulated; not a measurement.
{"formula": "Sr10(AsO4)6S", "space_group": "P-3", "property": "effective masses", "method": {"name": "r²SCAN without spin–orbit coupling or phonons, as the bare bands' conductivity masses, averaged over each edge's carriers at 300 K", "program": "The DFT code and BoltzTraP2 26.3.1", "known_error": "We have no test on bands as narrow as its holes', whose masses depend strongly on the functional, and whose real carriers often hop as small polarons, while in our tests the electrons' masses of 12 semiconductors were 8% off HSE06's."}, "notes": ["A carrier's mass is the harmonic mean over directions.", "The distance to the next band is the least at one k-point, among the states within 0.1 eV of the edge.", "A density-of-states mass gives the effective density of states at 300 K, and can lie under the conductivity mass where a band isn't parabolic.", "Values are capped at 50 mₑ. A heavier mass is only rough, and the interpolation's noise can make it far too light.", "The remaining notes are on the crystal's structure and ground state.", "The gap in r²SCAN is typically 20 to 30% too narrow, by our tests."], "values": {"electron_mass_mₑ": 0.47, "electron_density_of_states_mass_mₑ": 0.46, "effective_density_of_conduction_states_at_300_K_per_cm3": 7.8e+18, "conduction_bottom_at": "Γ", "distance_to_the_next_conduction_band_eV": 1.26, "hole_mass_mₑ": 28, "hole_masses_by_direction_mₑ": {"in the ab plane": 19, "along c": "over 50"}, "hole_density_of_states_mass_mₑ": 19, "effective_density_of_valence_states_at_300_K_per_cm3": 2.1e+21, "valence_top_at": "A", "distance_to_the_next_valence_band_eV": 0.0}, "structure": {"cell": {"a": 10.109, "c": 7.326}, "sites": [["Sr", "2d", "1/3", "2/3", 0.0154], ["Sr", "2d", "1/3", "2/3", 0.5207], ["Sr", "6g", 0.0123, 0.2559, 0.7566], ["As", "6g", 0.0279, 0.3985, 0.2539], ["O", "6g", 0.0694, 0.3029, 0.4121], ["O", "6g", 0.1065, 0.3866, 0.0557], ["O", "6g", 0.1165, 0.5885, 0.3], ["O", "6g", 0.1637, 0.6799, 0.7584], ["S", "1a", 0, 0, 0]], "relaxed_in": "r²SCAN", "starting_structure": "a guess, made by putting other elements into another crystal's structure, and relaxing or resizing it with learned potentials"}, "ground_state": {"method": "r²SCAN", "program": "dft", "energy_above_hull_meV_per_atom": 0, "magnetic_order": "none"}, "notes_on_the_results": {"notes": ["The valence band comes within 0.02 eV of its top at Γ too.", "Holes, whose edge lies at A: 18.8 mₑ in the ab plane and 450 along c, with a harmonic mean of 27.6. Their band comes within 0.02 eV of that edge at Γ, where the gap counts as direct. Their density-of-states mass, with all bands and valleys, is 19.4 mₑ. Two bands meet at the edge, to within 5 meV."]}, "run_times": {"this_property": ["r²SCAN single point with band energies, 5 runs (41 atoms, 18 k-points): from 16 s (bands at 20 k-points) to 2.3 min (bands at 320 k-points) on 16 vCPUs (AMD EPYC), summing to 5.1 min.", "BoltzTraP2, band interpolation and Boltzmann transport (41 atoms, 4 bands, 120 irreducible k-points): 3 s on 4 vCPUs (AMD EPYC).", "Together these used 81 vCPU-minutes."]}}